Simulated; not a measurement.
{"material": "I4/mmm Ba₂ZrO₄(110) on C2/c Nb₂O₅(100)", "family": "junctions of semiconductors and insulators", "design": {"substrate": "Nb2O5", "film": "Ba2ZrO4", "fit": 1}, "method": "One abrupt interface between two stoichiometric slabs in vacuum, at 0 K, with the film strained to the substrate. Indices are on the axes of each space group's standard setting. Each crystal was relaxed beforehand in r²SCAN+rVV10 in VASP. The learned potential PET-MAD ranked its faces and endings, and with D3 chose the arrangement, and but for magnetic metals and some other magnets set the film's thinning and inner displacements and each slab's far face, which DFT holds as they are. r²SCAN+rVV10 in our DFT code (PAW, 480 eV, dipole correction) relaxed up to 6 Å on each side of the interface, and the same atoms of each slab alone, for up to three pairs of endings. The values are those of the pair with the highest work of separation less the cost of its two cuts, which is the potential's less what the bare slabs gain in DFT. Band edges are those of the unstrained bulk crystals in HSE06, plus any spin–orbit shift from r²SCAN in VASP, lined up by the atoms' potentials in each slab's middle, and followed to the interface along any field there.", "check_against_measurements": {"summary": "The valence offsets were compared with published measurements on 103 pairs, whatever face was measured, and the conduction offsets on 40, many of them derived from measured gaps. They were 0.91 and 0.93 eV off (root mean square). Half of the valence offsets were within 0.38 eV, but 19 missed by over 1 eV, and the worst by 3.9 eV. Sorted afterwards, those with a face that is said to be made neutral by a partly filled plane, or with a warning of a field, did no better than predicting no change, and those with a gap of over 6 eV were about 1.2 eV off. The work and the dipole are unchecked. About a fifth of the library was added after this comparison: most of its magnets, ordered alloys and semimetals, every crystal of over 24 atoms, and those with Pr, Nd or a noble gas.", "properties": {"valence offset": {"bar": "missed, with a mean error in a change of 0.92 eV, against a bar of 0.35 and 1.76 for predicting no change", "least_change_taken_as_resolved": "0.95 eV"}, "conduction offset": {"bar": "missed, with a mean error in a change of 0.70 eV, against a bar of 0.35 and 1.42 for predicting no change", "least_change_taken_as_resolved": "0.95 eV"}}}, "known_limit": "Our DFT code often warns that a k-mesh, which is shifted off Γ, lacks the crystal's symmetry. For 107 bulk crystals with that warning, the HSE06 gaps were within 0.1 eV of VASP's. Its effect on the slabs is untested.", "warnings": ["Nothing tests how far the two crystals would react in time, or whether this interface could be grown. Other faces, endings or oxygen contents can give very different values."], "caution": "Some of these results are doubtful; see the notes after them.", "substrate": {"formula": "Nb2O5", "space_group": "C2/c", "lattice_lengths_A": [12.77, 4.868, 5.545], "face": "(100)", "cells_in_the_ending": 1, "outer_planes_before_relaxing": "O₂, Nb₂ at 0.8 Å, O₂ at 1.2 Å, O₂ at 2.5 Å", "on_the_relaxed_bare_face": "each element's outermost atom lies at a depth of 0.0 Å for O and 0.8 Å for Nb", "hse06_gap_eV": 4.11, "r2scan_rvv10_gap_without_spin_orbit_coupling_eV": 3.09, "spin_orbit_coupling_included": true, "bare_ionisation_energy_eV": 8.85, "bare_electron_affinity_eV": 4.74}, "film": {"formula": "Ba2ZrO4", "space_group": "I4/mmm", "lattice_lengths_A": [4.182, 4.182, 13.431], "face": "(110)", "cells_in_the_ending": 1, "outer_planes_before_relaxing": "O, Ba₂ZrO₂ at 1.5 Å, O₂ at 3.0 Å (the cut goes through a plane of O₂, and leaves it partly filled, with O)", "on_the_relaxed_bare_face": "each element's outermost atom lies at a depth of 0.0 Å for O, 1.0 Å for Zr and 1.1 Å for Ba", "note": "The lattice lengths are the unstrained crystal's, and the bare levels the strained film's.", "hse06_gap_eV": 4.61, "r2scan_rvv10_gap_without_spin_orbit_coupling_eV": 3.61, "spin_orbit_coupling_included": true, "bare_ionisation_energy_eV": 6.2, "bare_electron_affinity_eV": 1.59}, "fit": "2 cells of Ba₂ZrO₄(110) on 3 of Nb₂O₅(100), with [1-1-1] along [011], in 81.0 Å² and 224 atoms; the film is strained by +2.6% and −0.6% in the plane and −0.6% along its normal", "values": {"valence_offset_eV": 0.51, "conduction_offset_eV": 1.02, "work_of_separation_J_per_m2": 1.67, "shortest_distance_across_A": 1.92, "interface_dipole_eV": -2.14, "alignment": "staggered (type II), with the lower conduction edge in Nb₂O₅ and the higher valence edge in Ba₂ZrO₄"}, "standard_errors": {}, "definitions": {"valence_offset_eV": "The film's valence edge less the substrate's.", "conduction_offset_eV": "The film's conduction edge less the substrate's.", "work_of_separation_J_per_m2": "The energy to part the interface into two relaxed slabs, with the film still strained.", "shortest_distance_across_A": "The shortest distance between an atom of the substrate and one of the film.", "interface_dipole_eV": "How far joining raises the film's levels against the substrate's, from where a common vacuum level puts them."}, "search": ["the learned potential PET-MAD, with D3's dispersion, relaxed 32 placings, and has a work of separation of 1.65 J/m² for this one", "Nb₂O₅ ends, before relaxing and in one cell of its face, in O₂, Nb₂ at 0.8 Å, O₂ at 1.2 Å, O₂ at 2.5 Å", "Ba₂ZrO₄ ends, before relaxing and in one cell of its face, in O, Ba₂ZrO₂ at 1.5 Å, O₂ at 3.0 Å (the cut goes through a plane of O₂, and leaves it partly filled, with O)"], "other_endings": [], "bonding": "shortest distance across 1.92 Å (O–Nb, the film's atom first); contacts within 1.17 times their covalent radii and 0.7 Å of both atoms' shortest: O–Nb 3.7 per nm² at 1.92–2.02 Å, Zr–O 1.2 per nm² at 2.08 Å, Ba–O 9.9 per nm² at 2.54–3.21 Å", "structure": {"cell_A": [[4.868, 5.545, 0.0], [-9.736, 5.545, 0.0], [0.0, 0.0, 51.84]], "symbols": "O O Nb Nb O O O O O O Nb Nb O O O O Nb Nb O O O O O O Nb Nb O O O O Nb Nb O O O O O O Nb Nb O O O O Nb Nb O O O O O O Nb Nb O O O O Nb Nb O O O O O O Nb Nb O O O O Nb Nb O O O O O O Nb Nb O O O O Nb Nb O O O O O O Nb Nb O O O O Nb Nb O O O O O O Nb Nb O O O O Nb Nb O O O O O O Nb Nb O O O Ba Ba Zr O O O O Ba Ba Zr O O O O Ba Ba Zr O O O O Ba Ba Zr O O O O Ba Ba Zr O O O O Ba Ba Zr O O O O Ba Ba Zr O O O O Ba Ba Zr O O O O Ba Ba Zr O O O O Ba Ba Zr O O O O Ba Ba Zr O O O O Ba Ba Zr O O O O Ba Ba Zr O O O O Ba Ba Zr O O O", "substrate_atoms": 126, "positions_from_the_learned_potential_A": [[-4.73, 10.67, 6.61], [-0.14, 7.89, 6.61], [-3.79, 9.08, 7.41], [-1.09, 6.31, 7.41], [-2.54, 7.67, 7.39], [-7.2, 4.9, 7.39], [-0.51, 6.41, 9.2], [-4.36, 9.19, 9.2], [-2.15, 8.32, 10.53], [-7.58, 5.55, 10.53], [-1.18, 6.86, 10.93], [-3.68, 9.64, 10.94], [-5.22, 4.97, 11.74], [-4.52, 7.74, 11.74], [-2.08, 6.69, 12.83], [-2.79, 9.46, 12.83], [-6.13, 4.81, 13.65], [-3.61, 7.58, 13.65], [-5.14, 3.34, 14.03], [-4.59, 6.12, 14.03], [-2.92, 8.04, 15.37], [-6.82, 5.27, 15.37], [-4.59, 9.97, 16.71], [-0.28, 7.2, 16.71], [-3.61, 8.51, 17.09], [-1.26, 5.74, 17.09], [-2.79, 6.63, 17.91], [-2.08, 9.4, 17.91], [-4.54, 8.31, 19.0], [-0.34, 5.57, 18.99], [-3.67, 6.47, 19.89], [-6.01, 3.72, 19.9], [-7.6, 5.0, 20.21], [-2.16, 7.8, 20.2], [-5.5, 4.14, 21.7], [-4.31, 6.92, 21.59], [-2.14, 6.07, 22.86], [-2.71, 8.8, 23.22], [-5.95, 4.17, 23.62], [-3.77, 7.2, 23.49], [-4.71, 2.76, 24.11], [-4.84, 10.69, 24.09], [0.14, 5.12, 6.61], [-5.01, 7.89, 6.61], [1.08, 3.54, 7.41], [-5.95, 6.31, 7.41], [-7.41, 7.67, 7.39], [2.54, 4.9, 7.39], [-5.38, 6.41, 9.2], [0.51, 3.64, 9.2], [-7.02, 8.32, 10.53], [2.15, 5.55, 10.53], [-6.05, 6.86, 10.93], [1.18, 4.09, 10.94], [-5.22, 10.52, 11.74], [0.35, 2.2, 11.74], [-6.95, 6.69, 12.83], [2.08, 3.91, 12.83], [3.61, 4.81, 13.65], [1.26, 2.03, 13.65], [-5.14, 8.89, 14.03], [0.28, 0.57, 14.03], [1.95, 2.5, 15.37], [2.92, 5.27, 15.37], [0.28, 4.43, 16.71], [-5.14, 7.2, 16.71], [1.26, 2.97, 17.09], [-6.13, 5.74, 17.09], [-7.65, 6.63, 17.91], [2.79, 3.86, 17.91], [0.36, 2.79, 19.0], [-5.22, 5.57, 19.05], [-8.59, 6.45, 19.82], [-6.09, 9.16, 19.71], [2.16, 5.0, 20.21], [-7.06, 7.75, 20.24], [-5.36, 9.57, 21.46], [0.43, 1.26, 21.59], [-7.16, 5.95, 23.62], [1.94, 3.08, 23.2], [3.51, 4.09, 23.07], [0.96, 1.19, 23.4], [-5.33, 8.16, 24.04], [0.47, 5.76, 23.92], [-4.73, 5.12, 6.61], [-0.14, 2.35, 6.61], [-3.79, 3.54, 7.41], [-1.09, 0.77, 7.41], [-2.54, 2.12, 7.39], [-2.33, 4.9, 7.39], [-0.51, 0.87, 9.2], [-4.36, 3.64, 9.2], [-2.15, 2.78, 10.53], [-2.72, 5.55, 10.53], [-1.18, 1.32, 10.93], [-3.68, 4.09, 10.94], [-0.35, 4.97, 11.74], [0.35, 7.74, 11.74], [2.79, 6.69, 12.83], [-2.79, 3.91, 12.83], [-1.26, 4.81, 13.65], [1.26, 7.58, 13.65], [-0.28, 3.34, 14.03], [0.28, 6.12, 14.03], [-2.92, 2.5, 15.37], [-1.95, 5.27, 15.37], [-4.59, 4.43, 16.71], [-0.28, 1.66, 16.71], [-3.61, 2.97, 17.09], [3.61, 5.74, 17.09], [2.08, 6.63, 17.91], [-2.08, 3.86, 17.91], [-4.51, 2.82, 19.01], [4.5, 5.56, 18.99], [1.21, 6.45, 19.71], [-1.16, 3.7, 19.85], [-2.7, 4.98, 20.24], [-2.1, 2.21, 20.24], [-0.37, 4.18, 21.5], [0.51, 7.09, 21.42], [2.76, 5.88, 23.01], [-2.18, 3.08, 23.13], [-1.03, 4.75, 23.25], [1.44, 7.25, 23.0], [-1.32, 4.5, 25.17], [-4.59, 5.5, 24.04], [-2.14, 7.0, 45.23], [3.81, 5.03, 44.16], [0.22, 6.71, 44.16], [-0.37, 2.97, 44.2], [1.25, 4.26, 44.22], [-2.4, 2.62, 44.2], [-1.16, 4.77, 42.81], [-2.37, 7.56, 42.53], [-2.29, 2.47, 41.22], [1.28, 4.09, 41.22], [-1.7, 6.01, 41.25], [0.23, 6.88, 41.27], [3.65, 5.17, 41.28], [-2.33, 7.42, 39.76], [-1.11, 4.65, 39.76], [3.79, 5.22, 38.29], [0.08, 6.85, 38.29], [-0.5, 3.26, 38.29], [1.43, 4.12, 38.29], [-2.43, 2.4, 38.29], [-1.11, 4.65, 36.82], [-2.33, 7.42, 36.82], [-2.29, 2.45, 35.35], [1.29, 4.07, 35.35], [-1.72, 6.03, 35.35], [0.21, 6.89, 35.35], [3.66, 5.17, 35.35], [-2.33, 7.42, 33.88], [-1.11, 4.65, 33.88], [3.79, 5.22, 32.41], [0.08, 6.85, 32.41], [-0.5, 3.26, 32.41], [1.43, 4.12, 32.41], [-2.43, 2.4, 32.41], [-1.11, 4.65, 30.94], [-2.33, 7.42, 30.94], [-2.27, 2.4, 29.45], [1.32, 4.1, 29.46], [-1.71, 6.01, 29.44], [0.2, 6.87, 29.55], [3.74, 5.19, 29.43], [-2.18, 7.61, 28.01], [-1.2, 4.66, 27.98], [3.68, 5.36, 26.54], [0.0, 6.65, 26.34], [-0.44, 3.23, 26.54], [1.33, 4.28, 26.79], [-2.35, 2.28, 26.78], [-2.93, 7.11, 25.29], [0.3, 1.45, 45.23], [-3.49, 5.03, 44.16], [-7.09, 6.71, 44.16], [-2.8, 8.51, 44.2], [-6.05, 4.26, 44.22], [-4.84, 8.17, 44.2], [-3.59, 10.32, 42.81], [0.06, 2.01, 42.53], [-4.72, 8.01, 41.22], [-6.02, 4.09, 41.22], [-9.0, 6.01, 41.25], [-7.07, 6.88, 41.27], [-3.66, 5.17, 41.28], [0.11, 1.88, 39.76], [-3.54, 10.19, 39.76], [-3.51, 5.22, 38.29], [-7.23, 6.85, 38.29], [-2.93, 8.81, 38.29], [-5.87, 4.12, 38.29], [-4.86, 7.95, 38.29], [-3.54, 10.19, 36.82], [0.11, 1.87, 36.82], [-4.73, 8.0, 35.35], [-6.01, 4.07, 35.35], [-9.02, 6.03, 35.35], [-7.09, 6.89, 35.35], [-3.65, 5.17, 35.35], [0.11, 1.88, 33.88], [-3.54, 10.19, 33.88], [-3.51, 5.22, 32.41], [-7.23, 6.85, 32.41], [-2.93, 8.81, 32.41], [-5.87, 4.12, 32.41], [-4.86, 7.95, 32.41], [-3.54, 10.19, 30.94], [0.11, 1.87, 30.94], [-4.76, 8.01, 29.57], [-6.0, 4.09, 29.58], [-8.94, 6.06, 29.42], [-7.04, 6.9, 29.69], [-3.68, 5.25, 29.46], [0.23, 1.9, 28.0], [-8.11, 4.85, 27.88], [-3.57, 4.74, 26.31], [-6.96, 6.94, 26.3], [-3.08, 8.68, 26.61], [-6.41, 4.2, 25.64], [-5.02, 8.39, 26.99], [0.38, 1.97, 25.07]], "relaxed_positions_A": [[-4.73, 10.67, 6.61], [-0.14, 7.89, 6.61], [-3.79, 9.08, 7.41], [-1.09, 6.31, 7.41], [-2.54, 7.67, 7.39], [-7.2, 4.9, 7.39], [-0.51, 6.41, 9.2], [-4.36, 9.19, 9.2], [-2.15, 8.32, 10.53], [-7.58, 5.55, 10.53], [-1.18, 6.86, 10.93], [-3.68, 9.64, 10.94], [-5.22, 4.97, 11.74], [-4.52, 7.74, 11.74], [-2.08, 6.69, 12.83], [-2.79, 9.46, 12.83], [-6.13, 4.81, 13.65], [-3.61, 7.58, 13.65], [-5.14, 3.34, 14.03], [-4.59, 6.12, 14.03], [-2.92, 8.04, 15.37], [-6.82, 5.27, 15.37], [-4.59, 9.97, 16.71], [-0.28, 7.2, 16.71], [-3.61, 8.51, 17.09], [-1.26, 5.74, 17.09], [-2.79, 6.63, 17.91], [-2.08, 9.4, 17.91], [-4.53, 8.32, 19.0], [-0.34, 5.57, 18.99], [-3.67, 6.48, 19.89], [-6.0, 3.74, 19.92], [-7.6, 5.01, 20.2], [-2.15, 7.8, 20.19], [-5.49, 4.14, 21.69], [-4.32, 6.94, 21.57], [-2.13, 6.09, 22.86], [-2.72, 8.85, 23.18], [-5.95, 4.23, 23.66], [-3.75, 7.27, 23.47], [-4.7, 2.8, 24.1], [-4.83, 10.68, 24.11], [0.14, 5.12, 6.61], [-5.01, 7.89, 6.61], [1.08, 3.54, 7.41], [-5.95, 6.31, 7.41], [-7.41, 7.67, 7.39], [2.54, 4.9, 7.39], [-5.38, 6.41, 9.2], [0.51, 3.64, 9.2], [-7.02, 8.32, 10.53], [2.15, 5.55, 10.53], [-6.05, 6.86, 10.93], [1.18, 4.09, 10.94], [-5.22, 10.52, 11.74], [0.35, 2.2, 11.74], [-6.95, 6.69, 12.83], [2.08, 3.91, 12.83], [3.61, 4.81, 13.65], [1.26, 2.03, 13.65], [-5.14, 8.89, 14.03], [0.28, 0.57, 14.03], [1.95, 2.5, 15.37], [2.92, 5.27, 15.37], [0.28, 4.43, 16.71], [-5.14, 7.2, 16.71], [1.26, 2.97, 17.09], [-6.13, 5.74, 17.09], [-7.65, 6.63, 17.91], [2.79, 3.86, 17.91], [0.37, 2.79, 18.99], [-5.22, 5.58, 19.04], [-8.59, 6.46, 19.83], [-6.08, 9.18, 19.72], [2.16, 5.01, 20.21], [-7.06, 7.76, 20.22], [-5.38, 9.59, 21.47], [0.44, 1.27, 21.58], [-7.18, 5.99, 23.68], [1.91, 3.11, 23.2], [3.47, 4.11, 23.08], [0.92, 1.18, 23.43], [-5.33, 8.19, 24.02], [0.48, 5.8, 23.92], [-4.73, 5.12, 6.61], [-0.14, 2.35, 6.61], [-3.79, 3.54, 7.41], [-1.09, 0.77, 7.41], [-2.54, 2.12, 7.39], [-2.33, 4.9, 7.39], [-0.51, 0.87, 9.2], [-4.36, 3.64, 9.2], [-2.15, 2.78, 10.53], [-2.72, 5.55, 10.53], [-1.18, 1.32, 10.93], [-3.68, 4.09, 10.94], [-0.35, 4.97, 11.74], [0.35, 7.74, 11.74], [2.79, 6.69, 12.83], [-2.79, 3.91, 12.83], [-1.26, 4.81, 13.65], [1.26, 7.58, 13.65], [-0.28, 3.34, 14.03], [0.28, 6.12, 14.03], [-2.92, 2.5, 15.37], [-1.95, 5.27, 15.37], [-4.59, 4.43, 16.71], [-0.28, 1.66, 16.71], [-3.61, 2.97, 17.09], [3.61, 5.74, 17.09], [2.08, 6.63, 17.91], [-2.08, 3.86, 17.91], [-4.5, 2.82, 19.01], [4.5, 5.56, 18.99], [1.2, 6.46, 19.72], [-1.16, 3.71, 19.85], [-2.69, 4.99, 20.24], [-2.11, 2.22, 20.25], [-0.37, 4.19, 21.49], [0.52, 7.08, 21.43], [2.78, 5.91, 23.08], [-2.14, 3.1, 23.14], [-1.01, 4.78, 23.26], [1.45, 7.29, 23.01], [-1.34, 4.55, 25.17], [-4.59, 5.53, 24.0], [-2.16, 7.02, 45.22], [3.79, 5.05, 44.14], [0.2, 6.72, 44.15], [-0.39, 2.98, 44.18], [1.23, 4.28, 44.2], [-2.42, 2.64, 44.18], [-1.18, 4.79, 42.79], [-2.39, 7.58, 42.51], [-2.31, 2.49, 41.2], [1.26, 4.1, 41.21], [-1.72, 6.02, 41.24], [0.21, 6.9, 41.25], [3.63, 5.19, 41.26], [-2.35, 7.44, 39.74], [-1.13, 4.66, 39.74], [3.77, 5.24, 38.27], [0.06, 6.86, 38.27], [-0.52, 3.28, 38.27], [1.41, 4.14, 38.27], [-2.45, 2.42, 38.27], [-1.13, 4.66, 36.8], [-2.34, 7.44, 36.8], [-2.31, 2.47, 35.33], [1.27, 4.09, 35.33], [-1.74, 6.05, 35.33], [0.19, 6.91, 35.33], [3.64, 5.19, 35.33], [-2.35, 7.44, 33.86], [-1.13, 4.66, 33.86], [3.77, 5.24, 32.39], [0.06, 6.86, 32.39], [-0.52, 3.28, 32.39], [1.41, 4.14, 32.39], [-2.45, 2.42, 32.39], [-1.13, 4.66, 30.92], [-2.34, 7.44, 30.92], [-2.3, 2.42, 29.45], [1.3, 4.1, 29.47], [-1.73, 6.03, 29.44], [0.18, 6.89, 29.51], [3.72, 5.21, 29.41], [-2.22, 7.62, 28.0], [-1.21, 4.68, 27.97], [3.66, 5.37, 26.57], [-0.01, 6.69, 26.36], [-0.46, 3.26, 26.54], [1.32, 4.27, 26.79], [-2.39, 2.32, 26.76], [-2.94, 7.15, 25.26], [0.28, 1.47, 45.22], [-3.51, 5.05, 44.14], [-7.1, 6.72, 44.15], [-2.82, 8.53, 44.18], [-6.07, 4.28, 44.2], [-4.86, 8.18, 44.18], [-3.61, 10.33, 42.79], [0.05, 2.03, 42.51], [-4.74, 8.03, 41.2], [-6.04, 4.1, 41.21], [-9.02, 6.02, 41.24], [-7.09, 6.9, 41.25], [-3.67, 5.19, 41.26], [0.09, 1.89, 39.74], [-3.56, 10.21, 39.74], [-3.53, 5.24, 38.27], [-7.24, 6.86, 38.27], [-2.95, 8.82, 38.27], [-5.89, 4.14, 38.27], [-4.88, 7.96, 38.27], [-3.56, 10.21, 36.8], [0.09, 1.89, 36.8], [-4.75, 8.01, 35.33], [-6.03, 4.09, 35.33], [-9.04, 6.05, 35.33], [-7.11, 6.91, 35.33], [-3.66, 5.19, 35.33], [0.09, 1.89, 33.86], [-3.56, 10.21, 33.86], [-3.53, 5.24, 32.39], [-7.24, 6.86, 32.39], [-2.95, 8.82, 32.39], [-5.89, 4.14, 32.39], [-4.88, 7.96, 32.39], [-3.56, 10.21, 30.92], [0.09, 1.89, 30.92], [-4.78, 8.02, 29.58], [-6.02, 4.1, 29.59], [-8.97, 6.08, 29.43], [-7.07, 6.91, 29.64], [-3.71, 5.28, 29.41], [0.19, 1.91, 27.99], [-8.16, 4.87, 27.85], [-3.58, 4.8, 26.35], [-7.03, 6.97, 26.37], [-3.12, 8.71, 26.61], [-6.4, 4.2, 25.63], [-5.04, 8.38, 26.98], [0.34, 2.0, 25.06]], "largest_force_eV_per_A": 0.075}, "notes_on_the_results": {"warnings": ["Alone, the slab of Nb₂O₅ has states deep in its gap, as a face that isn't fully reconstructed does. Its bare levels, the dipole and the work may therefore be far from a real surface's, and so may the line-up where the crystals hardly bond.", "Ba₂ZrO₄'s bare levels, and so the dipole, are those of its partly filled plane, and may be far from a real surface's. So may the line-up, where the crystals hardly bond.", "The joined cell has rearranged, moving an atom of O in Nb₂O₅ by 2.3 Å, and another search could end elsewhere.", "The crystals have begun to react or mix, and the values include that. These atoms have lost at least half of their shortest bonds to their own crystal, and are bonded to the other: 1 O of Nb₂O₅ (from Nb to Zr)."]}, "run_times": ["structure search with the learned potential PET-MAD and D3 (224 atoms): 710 s on 16 vCPUs (AMD EPYC).", "r²SCAN+rVV10 potentials and edges of a bulk crystal in our DFT code, 2 runs (7 to 14 atoms): 8 s each on 16 vCPUs (AMD EPYC, Intel Xeon).", "HSE06 band edges of a bulk crystal in our DFT code, 2 runs (7 to 14 atoms): 9 to 19 s each on 16 vCPUs (AMD EPYC, Intel Xeon).", "r²SCAN+rVV10 relaxation of a slab in our DFT code, 3 runs (98 to 224 atoms): 61 to 1,098 s each on 16 vCPUs (AMD EPYC).", "r²SCAN+rVV10 single point of a slab in our DFT code, 3 runs (98 to 224 atoms): 53 to 539 s each on 16 vCPUs (AMD EPYC)."]}